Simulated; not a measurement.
{"material": "P6₃/mmc NiSb(10-10) on Cm ScAl₃N₄(010) [wurtzite (11-20)]", "family": "metals on semiconductors and insulators", "design": {"substrate": "ScAl3N4", "film": "NiSb", "fit": 1}, "method": "One abrupt interface between two stoichiometric slabs in vacuum, at 0 K, with the film strained to the substrate. Indices are on the axes of each space group's standard setting. Each crystal was relaxed beforehand in r²SCAN+rVV10 in VASP. The learned potential PET-MAD ranked its faces and endings, and with D3 chose the arrangement, and but for magnetic metals and some other magnets set the film's thinning and inner displacements and each slab's far face, which DFT holds as they are. r²SCAN+rVV10 in our DFT code (PAW, 480 eV, dipole correction) relaxed up to 6 Å on each side of the interface, and the same atoms of each slab alone, for up to three pairs of endings. The values are those of the pair with the highest work of separation less the cost of its two cuts, which is the potential's less what the bare slabs gain in DFT. Band edges are those of the unstrained bulk crystals in HSE06, plus any spin–orbit shift from r²SCAN in VASP, lined up by the atoms' potentials in each slab's middle, and followed to the interface along any field there.", "check_against_measurements": {"summary": "The barriers were compared with published measurements on 249 pairs, whatever face was measured and with a pair's two barriers related by its measured gap, and were 0.45 eV off for electrons and 0.53 for holes (root mean square), with the largest misses on wide gaps. Their differences between two substrates under one metal beat predicting none, though for electrons only narrowly without the gaps of over 5 eV, but those between two metals on one substrate didn't: they were 0.44 eV off against 0.38, though 70% of those measured at 0.2 eV or more had the right sign. The works were compared with those of 62 pairs, mostly from liquid drops on ceramics or glass and then raised by 28% (the median by which the solid metals' calculated surface energies exceed their liquids' measured surface tensions), and were 0.76 J/m² too high on average, most of all on nitrides, SiC and diamond, and their differences were worse than predicting none (1.04 against 0.54 J/m²). The dipole is unchecked. Where two metals' barriers were calculated to differ by 0.65 eV or more, the measured difference was typically a third of that, so a ranking of metals is the calculation's, and may not hold in real contacts. The 25 electron barriers that were calculated at 0.6 eV or less, with 1.5 eV or more for holes, were 0.5 eV too low on average. About a fifth of the library was added after this comparison: most of its magnets, ordered alloys and semimetals, every crystal of over 24 atoms, and those with Pr, Nd or a noble gas. Eleven electron barriers with those metals, seven of them Cr's, were then 0.77 eV off, or 0.43 without Cr on BN, which was 2.2 eV too low. Three more were stopped unfinished.", "properties": {"electron barrier": {"bar": "missed, with an error in a change of substrate of 0.63 eV, against a bar of 0.40 and 1.31 for predicting no change", "least_change_taken_as_resolved": "0.65 eV"}, "hole barrier": {"bar": "missed, with an error in a change of substrate of 0.80 eV, against a bar of 0.40 and 1.71 for predicting no change", "least_change_taken_as_resolved": "0.8 eV"}}, "failed": {"a barrier's change between two metals on one substrate": "an error of 0.44 eV, against a bar of 0.40 and 0.38 for predicting no change", "work of separation": "an error in a change of 1.04 J/m², against a bar of 0.45 and 0.54 for predicting no change"}}, "known_limit": "Against measurements of liquid metals on crystals with a gap, this method's works of separation did worse than predicting no change. They are those of ideal, clean faces, and can be many times the measured ones, above all on diamond, SiC and nitrides. Our DFT code often warns that a k-mesh, which is shifted off Γ, lacks the crystal's symmetry. For 107 bulk crystals with that warning, the HSE06 gaps were within 0.1 eV of VASP's. Its effect on the slabs is untested.", "warnings": ["ScAl₃N₄ is a small ordered cell, which stands for a crystal whose mixed atoms are usually disordered. Its gap and band edges may differ from a random one's by a few tenths of an eV.", "Nothing tests how far the two crystals would react in time, or whether this interface could be grown. Other faces, endings or oxygen contents can give very different values."], "substrate": {"formula": "ScAl3N4", "space_group": "Cm", "lattice_lengths_A": [11.554, 3.202, 5.592], "face": "(010)", "cells_in_the_ending": 1, "outer_planes_before_relaxing": "ScAl₃N₄, ScAl₃N₄ at 1.6 Å", "on_the_relaxed_bare_face": "each element's outermost atom lies at a depth of 0.0 Å for Sc, 0.1 Å for N and 0.4 Å for Al", "hse06_gap_eV": 5.04, "r2scan_rvv10_gap_without_spin_orbit_coupling_eV": 4.23, "spin_orbit_coupling_included": false, "bare_ionisation_energy_eV": 6.02, "bare_electron_affinity_eV": 0.98}, "film": {"formula": "NiSb", "space_group": "P6_3/mmc", "lattice_lengths_A": [3.915, 3.915, 5.102], "face": "(10-10)", "cells_in_the_ending": 1, "outer_planes_before_relaxing": "Sb, Ni₂ at 1.1 Å, Sb at 2.3 Å", "on_the_relaxed_bare_face": "each element's outermost atom lies at a depth of 0.0 Å for Sb and 1.2 Å for Ni", "note": "The lattice lengths are the unstrained crystal's, and the bare levels the strained film's.", "bare_work_function_eV": 4.7}, "fit": "6 cells of NiSb(10-10) on 2 of ScAl₃N₄(010), with [0001] along [101], in 113.1 Å² and 288 atoms; the film is strained by −0.9% and −4.8% in the plane and +2.9% along its normal", "values": {"electron_barrier_eV": 2.7, "hole_barrier_eV": 2.34, "work_of_separation_J_per_m2": 0.71, "shortest_distance_across_A": 2.19, "interface_dipole_eV": 1.02}, "standard_errors": {}, "definitions": {"electron_barrier_eV": "The substrate's conduction edge less the Fermi level.", "hole_barrier_eV": "The Fermi level less the substrate's valence edge.", "work_of_separation_J_per_m2": "The energy to part the interface into two relaxed slabs, with the film still strained.", "shortest_distance_across_A": "The shortest distance between an atom of the substrate and one of the film.", "interface_dipole_eV": "How far joining raises the film's levels against the substrate's, from where a common vacuum level puts them."}, "search": ["the learned potential PET-MAD, with D3's dispersion, relaxed 32 placings, and has a work of separation of 0.92 J/m² for this one", "ScAl₃N₄ ends, before relaxing and in one cell of its face, in ScAl₃N₄, ScAl₃N₄ at 1.6 Å", "NiSb ends, before relaxing and in one cell of its face, in Sb, Ni₂ at 1.1 Å, Sb at 2.3 Å", "ScAl₃N₄'s indices are on its ordered cell's axes, and its (010) is the (11-20) face of its parent wurtzite"], "other_endings": [], "bonding": "shortest distance across 2.19 Å (Sb–N, the film's atom first); contacts within 1.17 times their covalent radii and 0.7 Å of both atoms' shortest: Sb–N 2.7 per nm² at 2.19–2.28 Å, Sb–Al 2.7 per nm² at 2.61–2.98 Å, Ni–Sc 1.8 per nm² at 3.19–3.30 Å", "structure": {"cell_A": [[0.0, 10.111, 0.0], [-11.184, 0.0, 0.0], [0.0, 0.0, 46.08]], "symbols": "Sc Al Al Al N N N N Sc Al Al Al N N N N Sc Al Al Al N N N N Sc Al Al Al N N N N Sc Al Al Al N N N N Sc Al Al Al N N N N Sc Al Al Al N N N N Sc Al Al Al N N N N Sc Al Al Al N N N N Sc Al Al Al N N N N Sc Al Al Al N N N N Sc Al Al Al N N N N Sc Al Al Al N N N N Sc Al Al Al N N N N Sc Al Al Al N N N N Sc Al Al Al N N N N Sc Al Al Al N N N N Sc Al Al Al N N N N Sc Al Al Al N N N N Sc Al Al Al N N N N Sc Al Al Al N N N N Sc Al Al Al N N N N Sc Al Al Al N N N N Sc Al Al Al N N N N Sb Ni Ni Sb Sb Ni Ni Sb Sb Ni Ni Sb Sb Ni Ni Sb Sb Ni Ni Sb Sb Ni Ni Sb Sb Ni Ni Sb Sb Ni Ni Sb Sb Ni Ni Sb Sb Ni Ni Sb Sb Ni Ni Sb Sb Ni Ni Sb Sb Ni Ni Sb Sb Ni Ni Sb Sb Ni Ni Sb Sb Ni Ni Sb Sb Ni Ni Sb Sb Ni Ni Sb Sb Ni Ni Sb Sb Ni Ni Sb Sb Ni Ni Sb Sb Ni Ni Sb Sb Ni Ni Sb Sb Ni Ni Sb", "substrate_atoms": 192, "positions_from_the_learned_potential_A": [[-2.88, 4.99, 6.76], [-1.11, 2.71, 7.33], [-2.58, 0.13, 7.21], [-1.18, 7.66, 7.24], [-0.95, 4.47, 7.04], [-2.73, 1.93, 7.12], [-1.04, 9.41, 6.84], [-2.81, 6.93, 7.12], [-5.57, 10.06, 8.43], [-3.72, 7.6, 8.57], [-5.61, 5.1, 8.53], [-3.76, 2.55, 8.58], [-3.59, 9.51, 8.57], [-5.59, 7.06, 8.58], [-3.86, 4.41, 8.45], [-5.59, 2.03, 8.63], [-2.82, 5.04, 10.11], [-0.91, 2.62, 10.22], [-2.75, 0.04, 10.18], [-0.96, 7.6, 10.2], [-0.82, 4.52, 10.17], [-2.77, 2.01, 10.18], [-1.01, 9.48, 10.11], [-2.81, 7.12, 10.2], [-5.59, 10.11, 11.76], [-3.69, 7.68, 11.76], [-5.56, 5.11, 11.76], [-3.73, 2.54, 11.76], [-3.59, 9.58, 11.76], [-5.55, 7.07, 11.76], [-3.83, 4.41, 11.76], [-5.59, 2.08, 11.76], [-2.79, 5.05, 13.36], [-0.89, 2.63, 13.36], [-2.76, 0.05, 13.36], [-0.93, 7.6, 13.36], [-0.8, 4.53, 13.36], [-2.76, 2.01, 13.36], [-1.04, 9.47, 13.36], [-2.79, 7.13, 13.36], [-5.59, 10.11, 14.96], [-3.69, 7.68, 14.96], [-5.56, 5.11, 14.96], [-3.73, 2.54, 14.96], [-3.59, 9.58, 14.96], [-5.55, 7.07, 14.96], [-3.83, 4.41, 14.96], [-5.59, 2.08, 14.96], [-2.79, 5.05, 16.56], [-0.89, 2.63, 16.56], [-2.76, 0.05, 16.56], [-0.93, 7.6, 16.56], [-0.8, 4.53, 16.56], [-2.76, 2.01, 16.56], [-1.04, 9.47, 16.56], [-2.79, 7.13, 16.56], [-5.59, 10.11, 18.17], [-3.69, 7.68, 18.17], [-5.56, 5.11, 18.17], [-3.73, 2.54, 18.17], [-3.59, 9.58, 18.17], [-5.55, 7.07, 18.17], [-3.83, 4.41, 18.17], [-5.59, 2.08, 18.17], [-2.8, 5.04, 19.78], [-0.9, 2.61, 19.74], [-2.76, 0.05, 19.75], [-0.94, 7.62, 19.73], [-0.81, 4.51, 19.75], [-2.77, 2.02, 19.76], [-1.02, 9.49, 19.81], [-2.8, 7.12, 19.74], [-5.62, 10.08, 21.48], [-3.72, 7.67, 21.28], [-5.58, 5.09, 21.36], [-3.79, 2.55, 21.32], [-3.64, 9.57, 21.31], [-5.59, 7.06, 21.38], [-3.85, 4.42, 21.42], [-5.63, 2.05, 21.39], [-2.8, 5.02, 23.06], [-0.98, 2.56, 22.85], [-2.83, 0.04, 22.92], [-1.0, 7.62, 22.83], [-0.85, 4.45, 22.89], [-2.81, 1.99, 22.88], [-1.12, 9.46, 23.06], [-2.8, 7.08, 22.84], [-5.67, 9.96, 24.9], [-3.65, 7.78, 24.31], [-5.36, 5.13, 24.33], [-3.76, 2.55, 24.4], [-3.83, 9.57, 24.36], [-5.42, 6.99, 24.45], [-3.81, 4.35, 24.69], [-5.54, 1.94, 24.53], [-8.47, 4.99, 6.76], [-6.7, 2.71, 7.33], [-8.17, 0.13, 7.21], [-6.78, 7.66, 7.24], [-6.54, 4.47, 7.04], [-8.33, 1.93, 7.12], [-6.63, 9.41, 6.84], [-8.4, 6.93, 7.12], [-11.16, 10.06, 8.43], [-9.32, 7.6, 8.57], [-0.02, 5.1, 8.53], [-9.35, 2.55, 8.58], [-9.18, 9.51, 8.57], [-11.18, 7.06, 8.58], [-9.46, 4.41, 8.45], [-11.18, 2.03, 8.63], [-8.41, 5.04, 10.11], [-6.5, 2.62, 10.22], [-8.34, 0.04, 10.18], [-6.55, 7.6, 10.2], [-6.41, 4.52, 10.17], [-8.36, 2.01, 10.18], [-6.6, 9.48, 10.11], [-8.4, 7.12, 10.2], [-11.18, 10.11, 11.76], [-9.28, 7.68, 11.76], [-11.15, 5.11, 11.76], [-9.32, 2.54, 11.76], [-9.19, 9.58, 11.76], [-11.14, 7.07, 11.76], [-9.43, 4.41, 11.76], [-11.18, 2.08, 11.76], [-8.39, 5.05, 13.36], [-6.48, 2.63, 13.36], [-8.35, 0.05, 13.36], [-6.53, 7.6, 13.36], [-6.39, 4.53, 13.36], [-8.35, 2.01, 13.36], [-6.63, 9.47, 13.36], [-8.39, 7.13, 13.36], [-11.18, 10.11, 14.96], [-9.28, 7.68, 14.96], [-11.15, 5.11, 14.96], [-9.32, 2.54, 14.96], [-9.19, 9.58, 14.96], [-11.14, 7.07, 14.96], [-9.43, 4.41, 14.96], [-11.18, 2.08, 14.96], [-8.39, 5.05, 16.56], [-6.48, 2.63, 16.56], [-8.35, 0.05, 16.56], [-6.53, 7.6, 16.56], [-6.39, 4.53, 16.56], [-8.35, 2.01, 16.56], [-6.63, 9.47, 16.56], [-8.39, 7.13, 16.56], [-11.18, 10.11, 18.17], [-9.28, 7.68, 18.17], [-11.15, 5.11, 18.17], [-9.32, 2.54, 18.17], [-9.19, 9.58, 18.17], [-11.14, 7.07, 18.17], [-9.43, 4.41, 18.17], [-11.18, 2.08, 18.17], [-8.39, 5.04, 19.78], [-6.49, 2.61, 19.76], [-8.34, 0.05, 19.75], [-6.53, 7.61, 19.75], [-6.4, 4.51, 19.77], [-8.35, 2.01, 19.76], [-6.6, 9.48, 19.81], [-8.37, 7.12, 19.73], [-11.17, 10.08, 21.46], [-9.27, 7.67, 21.29], [-11.15, 5.09, 21.32], [-9.34, 2.55, 21.32], [-9.17, 9.56, 21.32], [-11.15, 7.06, 21.3], [-9.42, 4.42, 21.41], [-0.0, 2.05, 21.32], [-8.41, 5.0, 23.09], [-6.53, 2.56, 22.99], [-8.42, 0.04, 22.96], [-6.57, 7.62, 22.96], [-6.41, 4.47, 23.0], [-8.39, 2.01, 22.94], [-6.68, 9.48, 23.17], [-8.38, 7.08, 22.89], [-0.17, 9.96, 24.82], [-9.5, 7.75, 24.22], [-11.08, 5.16, 24.29], [-9.6, 2.56, 24.32], [-9.51, 9.56, 24.3], [-0.03, 6.98, 24.29], [-9.53, 4.35, 24.62], [-0.17, 1.9, 24.39], [-10.99, 9.72, 39.32], [-1.67, 8.48, 38.05], [-1.67, 0.84, 38.05], [-3.54, 2.14, 37.0], [-1.67, 9.72, 35.84], [-3.54, 8.45, 34.67], [-3.54, 0.88, 34.67], [-1.67, 2.14, 33.46], [-10.99, 9.72, 32.41], [-1.69, 8.47, 31.19], [-1.7, 0.86, 31.19], [-3.52, 2.14, 29.93], [-1.76, 9.71, 28.86], [-11.06, 8.44, 27.74], [-11.1, 0.87, 27.78], [-1.42, 2.26, 26.27], [-10.99, 4.66, 39.32], [-1.67, 3.43, 38.05], [-1.67, 5.9, 38.05], [-3.54, 7.19, 37.0], [-1.67, 4.66, 35.84], [-3.54, 3.4, 34.67], [-3.54, 5.93, 34.67], [-1.67, 7.19, 33.46], [-10.99, 4.66, 32.41], [-1.69, 3.4, 31.19], [-1.68, 5.92, 31.19], [-3.53, 7.19, 29.97], [-1.72, 4.65, 28.89], [-11.01, 3.38, 27.83], [-11.07, 5.94, 27.8], [-1.55, 7.19, 26.3], [-3.54, 9.72, 39.32], [-5.4, 8.48, 38.05], [-5.4, 0.84, 38.05], [-7.27, 2.14, 37.0], [-5.4, 9.72, 35.84], [-7.27, 8.45, 34.67], [-7.27, 0.88, 34.67], [-5.4, 2.14, 33.46], [-3.54, 9.72, 32.41], [-5.38, 8.46, 31.21], [-5.37, 0.88, 31.21], [-7.26, 2.12, 30.09], [-5.33, 9.73, 28.95], [-3.58, 8.44, 27.68], [-3.55, 0.92, 27.64], [-5.55, 2.27, 26.67], [-3.54, 4.66, 39.32], [-5.4, 3.43, 38.05], [-5.4, 5.9, 38.05], [-7.27, 7.19, 37.0], [-5.4, 4.66, 35.84], [-7.27, 3.4, 34.67], [-7.27, 5.93, 34.67], [-5.4, 7.19, 33.46], [-3.54, 4.66, 32.41], [-5.37, 3.4, 31.2], [-5.39, 5.93, 31.22], [-7.26, 7.21, 30.06], [-5.35, 4.67, 28.95], [-3.54, 3.41, 27.65], [-3.51, 5.96, 27.73], [-5.49, 7.13, 26.66], [-7.26, 9.72, 39.32], [-9.13, 8.48, 38.05], [-9.13, 0.84, 38.05], [-10.99, 2.14, 37.0], [-9.13, 9.72, 35.84], [-10.99, 8.45, 34.67], [-10.99, 0.88, 34.67], [-9.13, 2.14, 33.46], [-7.27, 9.72, 32.41], [-9.14, 8.46, 31.21], [-9.14, 0.86, 31.2], [-11.01, 2.12, 30.03], [-9.17, 9.69, 28.86], [-7.23, 8.47, 27.82], [-7.2, 0.84, 27.87], [-9.07, 2.03, 26.8], [-7.26, 4.66, 39.32], [-9.13, 3.43, 38.05], [-9.13, 5.9, 38.05], [-10.99, 7.19, 37.0], [-9.13, 4.66, 35.84], [-10.99, 3.4, 34.67], [-10.99, 5.93, 34.67], [-9.13, 7.19, 33.46], [-7.27, 4.66, 32.41], [-9.14, 3.4, 31.22], [-9.14, 5.93, 31.2], [-11.02, 7.21, 30.02], [-9.19, 4.68, 28.91], [-7.3, 3.41, 27.93], [-7.26, 5.91, 27.89], [-9.08, 7.12, 26.74]], "relaxed_positions_A": [[-2.88, 4.99, 6.76], [-1.11, 2.71, 7.33], [-2.58, 0.13, 7.21], [-1.18, 7.66, 7.24], [-0.95, 4.47, 7.04], [-2.73, 1.93, 7.12], [-1.04, 9.41, 6.84], [-2.81, 6.93, 7.12], [-5.57, 10.06, 8.43], [-3.72, 7.6, 8.57], [-5.61, 5.1, 8.53], [-3.76, 2.55, 8.58], [-3.59, 9.51, 8.57], [-5.59, 7.06, 8.58], [-3.86, 4.41, 8.45], [-5.59, 2.03, 8.63], [-2.82, 5.04, 10.11], [-0.91, 2.62, 10.22], [-2.75, 0.04, 10.18], [-0.96, 7.6, 10.2], [-0.82, 4.52, 10.17], [-2.77, 2.01, 10.18], [-1.01, 9.48, 10.11], [-2.81, 7.12, 10.2], [-5.59, 10.11, 11.76], [-3.69, 7.68, 11.76], [-5.56, 5.11, 11.76], [-3.73, 2.54, 11.76], [-3.59, 9.58, 11.76], [-5.55, 7.07, 11.76], [-3.83, 4.41, 11.76], [-5.59, 2.08, 11.76], [-2.79, 5.05, 13.36], [-0.89, 2.63, 13.36], [-2.76, 0.05, 13.36], [-0.93, 7.6, 13.36], [-0.8, 4.53, 13.36], [-2.76, 2.01, 13.36], [-1.04, 9.47, 13.36], [-2.79, 7.13, 13.36], [-5.59, 10.11, 14.96], [-3.69, 7.68, 14.96], [-5.56, 5.11, 14.96], [-3.73, 2.54, 14.96], [-3.59, 9.58, 14.96], [-5.55, 7.07, 14.96], [-3.83, 4.41, 14.96], [-5.59, 2.08, 14.96], [-2.79, 5.05, 16.56], [-0.89, 2.63, 16.56], [-2.76, 0.05, 16.56], [-0.93, 7.6, 16.56], [-0.8, 4.53, 16.56], [-2.76, 2.01, 16.56], [-1.04, 9.47, 16.56], [-2.79, 7.13, 16.56], [-5.59, 10.11, 18.17], [-3.69, 7.68, 18.17], [-5.56, 5.11, 18.17], [-3.73, 2.54, 18.17], [-3.59, 9.58, 18.17], [-5.55, 7.07, 18.17], [-3.83, 4.41, 18.17], [-5.59, 2.08, 18.17], [-2.8, 5.03, 19.79], [-0.9, 2.6, 19.75], [-2.76, 0.06, 19.75], [-0.94, 7.62, 19.74], [-0.81, 4.51, 19.75], [-2.77, 2.02, 19.76], [-1.02, 9.5, 19.81], [-2.79, 7.11, 19.73], [-5.62, 10.06, 21.51], [-3.71, 7.67, 21.28], [-5.58, 5.09, 21.37], [-3.79, 2.54, 21.32], [-3.63, 9.56, 21.29], [-5.59, 7.07, 21.37], [-3.85, 4.42, 21.42], [-5.63, 2.03, 21.39], [-2.8, 5.01, 23.07], [-0.98, 2.55, 22.86], [-2.84, 0.03, 22.91], [-0.99, 7.6, 22.85], [-0.85, 4.44, 22.91], [-2.81, 1.98, 22.87], [-1.14, 9.44, 23.06], [-2.8, 7.06, 22.82], [-5.69, 9.94, 24.91], [-3.68, 7.76, 24.28], [-5.39, 5.09, 24.37], [-3.77, 2.52, 24.38], [-3.86, 9.55, 24.32], [-5.42, 6.95, 24.44], [-3.82, 4.32, 24.69], [-5.54, 1.91, 24.54], [-8.47, 4.99, 6.76], [-6.7, 2.71, 7.33], [-8.17, 0.13, 7.21], [-6.78, 7.66, 7.24], [-6.54, 4.47, 7.04], [-8.33, 1.93, 7.12], [-6.63, 9.41, 6.84], [-8.4, 6.93, 7.12], [-11.16, 10.06, 8.43], [-9.32, 7.6, 8.57], [-0.02, 5.1, 8.53], [-9.35, 2.55, 8.58], [-9.18, 9.51, 8.57], [-11.18, 7.06, 8.58], [-9.46, 4.41, 8.45], [-11.18, 2.03, 8.63], [-8.41, 5.04, 10.11], [-6.5, 2.62, 10.22], [-8.34, 0.04, 10.18], [-6.55, 7.6, 10.2], [-6.41, 4.52, 10.17], [-8.36, 2.01, 10.18], [-6.6, 9.48, 10.11], [-8.4, 7.12, 10.2], [-11.18, 10.11, 11.76], [-9.28, 7.68, 11.76], [-11.15, 5.11, 11.76], [-9.32, 2.54, 11.76], [-9.19, 9.58, 11.76], [-11.14, 7.07, 11.76], [-9.43, 4.41, 11.76], [-11.18, 2.08, 11.76], [-8.39, 5.05, 13.36], [-6.48, 2.63, 13.36], [-8.35, 0.05, 13.36], [-6.53, 7.6, 13.36], [-6.39, 4.53, 13.36], [-8.35, 2.01, 13.36], [-6.63, 9.47, 13.36], [-8.39, 7.13, 13.36], [-11.18, 10.11, 14.96], [-9.28, 7.68, 14.96], [-11.15, 5.11, 14.96], [-9.32, 2.54, 14.96], [-9.19, 9.58, 14.96], [-11.14, 7.07, 14.96], [-9.43, 4.41, 14.96], [-11.18, 2.08, 14.96], [-8.39, 5.05, 16.56], [-6.48, 2.63, 16.56], [-8.35, 0.05, 16.56], [-6.53, 7.6, 16.56], [-6.39, 4.53, 16.56], [-8.35, 2.01, 16.56], [-6.63, 9.47, 16.56], [-8.39, 7.13, 16.56], [-11.18, 10.11, 18.17], [-9.28, 7.68, 18.17], [-11.15, 5.11, 18.17], [-9.32, 2.54, 18.17], [-9.19, 9.58, 18.17], [-11.14, 7.07, 18.17], [-9.43, 4.41, 18.17], [-11.18, 2.08, 18.17], [-8.39, 5.03, 19.79], [-6.49, 2.6, 19.77], [-8.34, 0.05, 19.76], [-6.53, 7.61, 19.76], [-6.39, 4.51, 19.77], [-8.35, 2.02, 19.76], [-6.6, 9.49, 19.81], [-8.37, 7.11, 19.73], [-11.17, 10.06, 21.49], [-9.27, 7.66, 21.3], [-11.15, 5.1, 21.34], [-9.34, 2.54, 21.33], [-9.17, 9.56, 21.31], [-11.14, 7.07, 21.29], [-9.42, 4.42, 21.41], [-0.0, 2.03, 21.32], [-8.41, 4.98, 23.11], [-6.53, 2.55, 23.0], [-8.42, 0.03, 22.97], [-6.57, 7.61, 22.98], [-6.41, 4.45, 23.0], [-8.4, 1.99, 22.95], [-6.7, 9.46, 23.18], [-8.37, 7.06, 22.89], [-0.18, 9.92, 24.85], [-9.49, 7.73, 24.23], [-11.09, 5.14, 24.35], [-9.6, 2.52, 24.34], [-9.53, 9.54, 24.29], [0.0, 6.96, 24.27], [-9.54, 4.32, 24.62], [-0.18, 1.88, 24.4], [-11.0, 9.74, 39.42], [-1.69, 8.51, 38.14], [-1.69, 0.86, 38.14], [-3.55, 2.16, 37.09], [-1.68, 9.74, 35.93], [-3.55, 8.47, 34.76], [-3.55, 0.9, 34.76], [-1.69, 2.16, 33.55], [-11.01, 9.74, 32.5], [-1.7, 8.49, 31.28], [-1.7, 0.89, 31.29], [-3.53, 2.15, 30.0], [-1.77, 9.76, 28.95], [-11.12, 8.46, 27.79], [-11.12, 0.9, 27.83], [-1.43, 2.27, 26.25], [-11.0, 4.68, 39.42], [-1.69, 3.45, 38.14], [-1.69, 5.92, 38.14], [-3.55, 7.21, 37.09], [-1.68, 4.69, 35.93], [-3.55, 3.42, 34.76], [-3.55, 5.95, 34.76], [-1.69, 7.21, 33.55], [-11.01, 4.69, 32.5], [-1.69, 3.42, 31.29], [-1.68, 5.95, 31.29], [-3.54, 7.21, 30.05], [-1.74, 4.66, 28.97], [-11.05, 3.39, 27.87], [-11.12, 5.97, 27.85], [-1.65, 7.2, 26.39], [-3.55, 9.74, 39.42], [-5.41, 8.51, 38.14], [-5.41, 0.86, 38.14], [-7.28, 2.16, 37.09], [-5.41, 9.74, 35.93], [-7.28, 8.47, 34.76], [-7.28, 0.9, 34.76], [-5.41, 2.16, 33.55], [-3.55, 9.74, 32.5], [-5.39, 8.48, 31.31], [-5.39, 0.89, 31.29], [-7.27, 2.14, 30.15], [-5.36, 9.73, 29.01], [-3.55, 8.45, 27.81], [-3.58, 0.94, 27.72], [-5.58, 2.31, 26.69], [-3.55, 4.68, 39.42], [-5.41, 3.45, 38.14], [-5.41, 5.92, 38.14], [-7.28, 7.21, 37.09], [-5.41, 4.69, 35.93], [-7.28, 3.42, 34.76], [-7.28, 5.95, 34.76], [-5.41, 7.21, 33.55], [-3.55, 4.69, 32.5], [-5.39, 3.42, 31.29], [-5.4, 5.95, 31.31], [-7.27, 7.23, 30.13], [-5.39, 4.69, 29.02], [-3.55, 3.42, 27.76], [-3.55, 5.98, 27.82], [-5.52, 7.21, 26.7], [-7.27, 9.74, 39.42], [-9.14, 8.51, 38.14], [-9.14, 0.86, 38.14], [-11.0, 2.16, 37.09], [-9.14, 9.74, 35.93], [-11.01, 8.47, 34.76], [-11.01, 0.9, 34.76], [-9.14, 2.16, 33.55], [-7.28, 9.74, 32.5], [-9.16, 8.48, 31.28], [-9.16, 0.89, 31.29], [-11.03, 2.15, 30.08], [-9.21, 9.73, 28.91], [-7.28, 8.48, 27.92], [-7.21, 0.87, 27.95], [-9.08, 2.02, 26.85], [-7.28, 4.68, 39.42], [-9.14, 3.45, 38.14], [-9.14, 5.92, 38.14], [-11.0, 7.21, 37.09], [-9.14, 4.69, 35.93], [-11.01, 3.42, 34.76], [-11.01, 5.95, 34.76], [-9.14, 7.21, 33.55], [-7.28, 4.69, 32.5], [-9.16, 3.42, 31.3], [-9.17, 5.96, 31.28], [-11.04, 7.23, 30.06], [-9.22, 4.71, 28.96], [-7.34, 3.43, 27.99], [-7.26, 5.94, 27.96], [-9.11, 7.14, 26.8]], "largest_force_eV_per_A": 0.064}, "run_times": ["structure search with the learned potential PET-MAD and D3 (288 atoms): 864 s on 16 vCPUs (AMD EPYC).", "r²SCAN+rVV10 potentials and edges of a bulk crystal in our DFT code (8 atoms): 4 s on 16 vCPUs (AMD EPYC).", "HSE06 band edges of a bulk crystal in our DFT code (8 atoms): 8 s on 16 vCPUs (AMD EPYC).", "r²SCAN+rVV10 relaxation of a slab in our DFT code, 3 runs (96 to 288 atoms): 81 to 1,442 s each on 16 vCPUs (AMD EPYC, Intel Xeon).", "r²SCAN+rVV10 single point of a slab in our DFT code (288 atoms): 628 s on 60 vCPUs (AMD EPYC).", "r²SCAN+rVV10 single point of a slab in our DFT code, 2 runs (96 to 192 atoms): 151 to 200 s each on 16 vCPUs (AMD EPYC, Intel Xeon)."]}